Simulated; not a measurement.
{"material": "amorphous Si₅₈Y₃₀Sc₁₂ oxynitride with 5% N", "family": "silicate, aluminate and oxynitride glasses", "design": {"Al": 0, "Mg": 0, "Sr": 0, "La": 0, "Y": 30, "Sc": 12, "Ta": 0, "Ti": 0, "nitrogen": 5}, "nominal_atomic_percent": {"Si": 21.12, "Y": 10.92, "Sc": 4.37, "O": 60.41, "N": 3.18}, "method": "One small cell of this glass, which a learned potential quenched from the melt. r²SCAN in the DFT code relaxed the atoms without spin, in a cell whose volume the potential had set, and HSE06 was run on the result. A gap lies between a cell's highest filled and lowest empty levels at Γ, so tail and defect states count. The formation energy is from the elements' crystals and O₂ and N₂ molecules, with no correction. The quench is many orders of magnitude faster than any real melt's, and the glass has no hydrogen or pores, so a deposited film may be denser or lighter. This composition may crystallise, unmix or lose nitrogen when it is really melted.", "check_against_measurements": "None of these values has been checked against measurements.", "atoms_in_the_cell": {"N": 2, "O": 49, "Sc": 3, "Si": 17, "Y": 9}, "shows_crystalline_order": false, "formation_energy_ev_per_atom": -3.181, "r2scan_gap_ev": 4.767, "hse06_gap_ev": 5.78, "relaxation": {"converged": true, "steps": 7, "energy_change_ev": -0.112, "largest_force_left_ev_per_angstrom": 0.036}, "structure_from_the_learned_potential": {"cubic_cell_side_angstrom": 10.254, "positions_angstrom": {"N": [[0.859, 2.566, 3.811], [9.32, 10.029, 0.246]], "O": [[0.391, 5.824, 8.995], [0.669, 10.248, 2.429], [6.695, 5.655, 1.352], [8.705, 7.452, 6.705], [6.987, 10.041, 6.06], [8.244, 4.767, 9.557], [4.18, 0.904, 0.842], [10.253, 3.259, 9.13], [3.245, 9.809, 7.693], [7.514, 2.495, 6.068], [8.08, 9.88, 2.698], [1.217, 1.512, 6.882], [4.732, 7.118, 2.451], [5.906, 5.988, 9.06], [5.562, 0.938, 3.082], [5.62, 1.252, 7.612], [1.532, 8.89, 0.245], [5.273, 3.978, 6.538], [1.877, 6.828, 7.049], [10.238, 5.036, 6.513], [7.779, 4.984, 5.868], [6.998, 1.252, 0.9], [4.573, 7.188, 7.113], [1.685, 9.363, 5.383], [2.766, 1.981, 9.207], [9.691, 0.377, 5.507], [6.625, 7.776, 4.091], [9.793, 7.871, 1.9], [2.48, 4.485, 7.813], [1.711, 1.979, 1.179], [4.181, 0.955, 5.447], [4.633, 5.901, 4.635], [3.885, 7.674, 9.599], [8.356, 0.875, 8.015], [9.35, 1.92, 1.878], [7.889, 7.335, 10.044], [2.126, 7.887, 3.112], [0.443, 9.478, 7.797], [10.213, 4.91, 1.148], [2.418, 4.84, 3.082], [3.609, 2.597, 3.411], [4.125, 8.47, 4.787], [4.039, 3.532, 0.872], [9.442, 6.583, 4.423], [6.265, 3.782, 4.017], [3.164, 10.231, 3.261], [5.709, 9.237, 1.262], [6.128, 8.672, 8.387], [2.621, 3.767, 5.501]], "Sc": [[4.944, 9.576, 6.758], [3.783, 5.425, 6.386], [2.223, 8.357, 8.404]], "Si": [[9.86, 4.634, 9.871], [4.177, 1.148, 3.872], [5.067, 7.316, 4.035], [7.114, 1.153, 7.009], [5.167, 7.372, 8.609], [5.66, 0.576, 1.488], [7.184, 5.846, 10.07], [2.648, 8.956, 4.178], [0.762, 0.0, 6.382], [0.629, 1.663, 2.4], [0.212, 9.178, 1.213], [2.294, 3.477, 3.948], [6.594, 3.86, 5.571], [8.428, 0.642, 1.442], [1.206, 5.467, 7.633], [3.223, 2.235, 0.47], [9.005, 6.061, 5.906]], "Y": [[0.553, 1.271, 9.211], [8.374, 8.89, 8.503], [0.621, 6.133, 2.757], [3.577, 2.299, 7.191], [8.409, 8.961, 4.77], [9.927, 2.679, 5.756], [4.896, 4.657, 2.545], [7.32, 7.846, 1.875], [3.54, 8.607, 1.297]]}}, "structure_relaxed_by_dft": {"cubic_cell_side_angstrom": 10.254, "positions_angstrom": {"N": [[0.874, 2.562, 3.826], [9.311, 10.042, 0.257]], "O": [[0.391, 5.83, 8.983], [0.66, 10.242, 2.441], [6.692, 5.654, 1.324], [8.693, 7.457, 6.681], [7.024, 10.028, 6.13], [8.225, 4.777, 9.503], [4.171, 0.878, 0.849], [10.231, 3.266, 9.135], [3.245, 9.785, 7.674], [7.516, 2.504, 6.082], [8.073, 9.891, 2.697], [1.24, 1.492, 6.88], [4.743, 7.129, 2.457], [5.885, 6.001, 9.053], [5.577, 0.942, 3.068], [5.625, 1.247, 7.627], [1.535, 8.915, 0.242], [5.268, 3.977, 6.566], [1.889, 6.804, 7.045], [10.226, 5.024, 6.507], [7.742, 5.017, 5.86], [6.996, 1.279, 0.887], [4.544, 7.214, 7.131], [1.686, 9.354, 5.376], [2.744, 1.946, 9.216], [9.708, 0.368, 5.515], [6.622, 7.775, 4.111], [9.799, 7.867, 1.876], [2.474, 4.471, 7.808], [1.698, 1.976, 1.193], [4.214, 0.969, 5.449], [4.666, 5.879, 4.636], [3.868, 7.677, 9.607], [8.387, 0.917, 8.028], [9.345, 1.936, 1.897], [7.877, 7.341, 10.035], [2.147, 7.886, 3.096], [0.45, 9.448, 7.784], [10.158, 4.921, 1.137], [2.423, 4.831, 3.084], [3.613, 2.583, 3.392], [4.128, 8.462, 4.808], [4.04, 3.513, 0.857], [9.448, 6.547, 4.411], [6.248, 3.753, 4.031], [3.193, 10.215, 3.264], [5.736, 9.243, 1.244], [6.103, 8.689, 8.406], [2.639, 3.755, 5.499]], "Sc": [[4.95, 9.569, 6.762], [3.788, 5.442, 6.398], [2.23, 8.335, 8.389]], "Si": [[9.828, 4.651, 9.854], [4.196, 1.148, 3.871], [5.069, 7.309, 4.045], [7.131, 1.174, 7.042], [5.153, 7.381, 8.616], [5.668, 0.583, 1.478], [7.172, 5.853, 10.041], [2.66, 8.948, 4.174], [0.774, 10.239, 6.387], [0.622, 1.653, 2.417], [0.211, 9.185, 1.21], [2.32, 3.472, 3.949], [6.58, 3.866, 5.582], [8.417, 0.664, 1.447], [1.204, 5.454, 7.627], [3.211, 2.22, 0.482], [8.991, 6.061, 5.895]], "Y": [[0.528, 1.289, 9.21], [8.35, 8.895, 8.492], [0.621, 6.124, 2.737], [3.592, 2.333, 7.207], [8.38, 8.98, 4.782], [9.945, 2.669, 5.772], [4.922, 4.651, 2.525], [7.328, 7.83, 1.866], [3.562, 8.648, 1.291]]}}, "run_times": ["a learned potential's quench at 7 K/ps in LAMMPS, 4 melts to a run, 4 runs (398 to 401 atoms): 4,222 to 4,800 s each on 4 vCPUs (AMD EPYC).", "a learned potential's quench of 6 small cells in LAMMPS (82 atoms): 258 s on 4 vCPUs (AMD EPYC).", "r²SCAN relaxation, 6 runs (80 to 82 atoms): 28 to 106 s each on 16 vCPUs (AMD EPYC, Intel Xeon).", "r²SCAN single point, 6 runs (80 to 82 atoms): 6 to 19 s each on 16 vCPUs (AMD EPYC, Intel Xeon).", "HSE06 single point, 6 runs (80 to 82 atoms): 12 to 40 s each on 16 vCPUs (AMD EPYC, Intel Xeon)."]}